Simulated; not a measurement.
{"material": "Cmcm Pd₃S(001) on P2₁/c La₂SiO₅(010)", "family": "metals on semiconductors and insulators", "design": {"substrate": "La2SiO5", "film": "Pd3S", "fit": 1}, "method": "One abrupt interface between two stoichiometric slabs in vacuum, at 0 K, with the film strained to the substrate. Indices are on the axes of each space group's standard setting. Each crystal was relaxed beforehand in r²SCAN+rVV10 in VASP. The learned potential PET-MAD ranked its faces and endings, and with D3 chose the arrangement, and but for magnetic metals and some other magnets set the film's thinning and inner displacements and each slab's far face, which DFT holds as they are. r²SCAN+rVV10 in our DFT code (PAW, 480 eV, dipole correction) relaxed up to 6 Å on each side of the interface, and the same atoms of each slab alone, for up to three pairs of endings. The values are those of the pair with the highest work of separation less the cost of its two cuts, which is the potential's less what the bare slabs gain in DFT. That pair's bare film is then compared, by its shape, with a table, made once beforehand, of the substrates that this library's calculations relaxed for the same cut of its face. Here the most like of them lies clearly above the lowest in a cell that tiles this one, of those with no more paired anions. So the film is also started from that lowest slab, strained to fit, and relaxed and run in the same way as the search's. It ends 0.21 J/m² lower, so the work of separation, the film's bare levels and the dipole are that film's. Band edges are those of the unstrained bulk crystals in HSE06, plus any spin–orbit shift, lined up by the atoms' potentials in each slab's middle, and followed to the interface along any field there. The spin–orbit shifts of La₂SiO₅ are from r²SCAN in VASP.", "check_against_measurements": {"summary": "The barriers were compared with published measurements on 249 pairs, whatever face was measured and with a pair's two barriers related by its measured gap, and were 0.45 eV off for electrons and 0.53 for holes (root mean square), with the largest misses on wide gaps. Their differences between two substrates under one metal beat predicting none, though for electrons only narrowly without the gaps of over 5 eV, but those between two metals on one substrate didn't: they were 0.44 eV off against 0.38, though 70% of those measured at 0.2 eV or more had the right sign. The works were compared with those of 62 pairs, mostly from liquid drops on ceramics or glass and then raised by 28% (the median by which the solid metals' calculated surface energies exceed their liquids' measured surface tensions), and were 0.76 J/m² too high on average, most of all on nitrides, SiC and diamond, and their differences were worse than predicting none (1.04 against 0.54 J/m²). The dipole is unchecked. Where two metals' barriers were calculated to differ by 0.65 eV or more, the measured difference was typically a third of that, so a ranking of metals is the calculation's, and may not hold in real contacts. The 25 electron barriers that were calculated at 0.6 eV or less, with 1.5 eV or more for holes, were 0.5 eV too low on average. About a fifth of the library was added after this comparison: most of its magnets, ordered alloys and semimetals, every crystal of over 24 atoms, and those with Pr, Nd or a noble gas. Eleven electron barriers with those metals, seven of them Cr's, were then 0.77 eV off, or 0.43 without Cr on BN, which was 2.2 eV too low. Three more were stopped unfinished.", "properties": {"electron barrier": {"bar": "missed, with an error in a change of substrate of 0.63 eV, against a bar of 0.40 and 1.31 for predicting no change", "least_change_taken_as_resolved": "0.65 eV"}, "hole barrier": {"bar": "missed, with an error in a change of substrate of 0.80 eV, against a bar of 0.40 and 1.71 for predicting no change", "least_change_taken_as_resolved": "0.8 eV"}}, "failed": {"a barrier's change between two metals on one substrate": "an error of 0.44 eV, against a bar of 0.40 and 0.38 for predicting no change", "work of separation": "an error in a change of 1.04 J/m², against a bar of 0.45 and 0.54 for predicting no change"}}, "known_limit": "Against measurements of liquid metals on crystals with a gap, this method's works of separation did worse than predicting no change. They are those of ideal, clean faces, and can be many times the measured ones, above all on diamond, SiC and nitrides.", "warnings": ["Only those faces of La₂SiO₅ that have small cells were tried, so it may have one of lower energy.", "Nothing tests how far the two crystals would react in time, or whether this interface could be grown. Other faces, endings or oxygen contents can give very different values."], "caution": "Some of these results are doubtful; see the notes after them.", "substrate": {"formula": "La2SiO5", "space_group": "P2_1/c", "lattice_lengths_A": [9.279, 7.502, 7.012], "face": "(010)", "cells_in_the_ending": 1, "outer_planes_before_relaxing": "O, La₂O₂ at 0.8 Å, SiO at 1.3 Å, O at 1.6 Å", "on_the_relaxed_bare_face": "each element's outermost atom lies at a depth of 0.0 Å for O, 0.9 Å for La and 1.2 Å for Si", "hse06_gap_eV": 6.24, "r2scan_rvv10_gap_without_spin_orbit_coupling_eV": 5.07, "spin_orbit_coupling_included": true, "bare_ionisation_energy_eV": 6.88, "bare_electron_affinity_eV": 0.64}, "film": {"formula": "Pd3S", "space_group": "Cmcm", "lattice_lengths_A": [7.367, 5.358, 6.299], "face": "(001)", "cells_in_the_ending": 1, "outer_planes_before_relaxing": "Pd, Pd₂S at 1.6 Å", "on_the_relaxed_bare_face": "each element's outermost atom lies at a depth of 0.0 Å for Pd and 0.0 Å for S", "note": "The lattice lengths are the unstrained crystal's, and the bare levels the strained film's.", "bare_work_function_eV": 5.2}, "fit": "6 cells of Pd₃S(001) on 2 of La₂SiO₅(010), with [110] along [100], in 123.3 Å² and 256 atoms; the film is strained by +2.8% and +1.3% in the plane and −4.5% along its normal", "values": {"electron_barrier_eV": 3.09, "hole_barrier_eV": 3.15, "work_of_separation_J_per_m2": 0.83, "shortest_distance_across_A": 2.03, "interface_dipole_eV": 1.47}, "standard_errors": {}, "definitions": {"electron_barrier_eV": "The substrate's conduction edge less the Fermi level.", "hole_barrier_eV": "The Fermi level less the substrate's valence edge.", "work_of_separation_J_per_m2": "The energy to part the interface into two relaxed slabs, with the film still strained.", "shortest_distance_across_A": "The shortest distance between an atom of the substrate and one of the film.", "interface_dipole_eV": "How far joining raises the film's levels against the substrate's, from where a common vacuum level puts them."}, "search": ["the learned potential PET-MAD, with D3's dispersion, relaxed 32 placings of 2 pairs of endings, and has a work of separation of 1.03 J/m² for this one, against its own bare slabs", "La₂SiO₅ ends, before relaxing and in one cell of its face, in O, La₂O₂ at 0.8 Å, SiO at 1.3 Å, O at 1.6 Å", "Pd₃S ends, before relaxing and in one cell of its face, in Pd, Pd₂S at 1.6 Å"], "other_endings": ["with Pd₃S ending in Pd₂S, Pd at 1.6 Å, the search's own cells rank 0.35 J/m² behind in the same DFT, and that pair was taken no further"], "bonding": "shortest distance across 2.03 Å (Pd–O, the film's atom first); contacts within 1.17 times their covalent radii and 0.7 Å of both atoms' shortest: Pd–O 4.9 per nm² at 2.03–2.29 Å, Pd–La 4.9 per nm² at 2.79–3.67 Å, S–La 2.4 per nm² at 3.32–3.35 Å", "structure": {"cell_A": [[-2.962, 8.794, 0.0], [-14.023, 0.0, 0.0], [0.0, 0.0, 44.8]], "symbols": "O La O O La Si O O O O Si La O O La O O La O O La Si O O O O Si La O O La O O La O O La Si O O O O Si La O O La O O La O O La Si O O O O Si La O O La O O La O O La Si O O O O Si La O O La O O La O O La Si O O O O Si La O O La O O La O O La Si O O O O Si La O O La O O La O O La Si O O O O Si La O O La O O La O O La Si O O O O Si La O O La O O La O O La Si O O O O Si La O O La O Pd Pd S Pd Pd Pd S Pd Pd Pd S Pd Pd Pd S Pd Pd Pd S Pd Pd Pd S Pd Pd Pd S Pd Pd Pd S Pd Pd Pd S Pd Pd Pd S Pd Pd Pd S Pd Pd Pd S Pd Pd Pd S Pd Pd Pd S Pd Pd Pd S Pd Pd Pd S Pd Pd Pd S Pd Pd Pd S Pd Pd Pd S Pd Pd Pd S Pd Pd Pd S Pd Pd Pd S Pd Pd Pd S Pd Pd Pd S Pd", "substrate_atoms": 160, "positions_from_the_learned_potential_A": [[-7.29, 3.74, 7.3], [-6.09, 5.48, 8.35], [-14.21, 1.08, 8.09], [-5.99, 7.81, 8.1], [-8.11, 8.63, 8.14], [-7.39, 2.65, 8.45], [-8.26, 6.3, 8.53], [-3.75, 5.42, 8.88], [-6.21, 3.13, 9.51], [-1.72, 2.62, 9.45], [-2.46, 6.11, 9.6], [-1.85, 0.14, 9.78], [-4.22, 0.94, 9.9], [-9.67, 7.7, 10.01], [-3.92, 3.39, 10.29], [-2.1, 5.21, 10.9], [-5.68, 5.25, 10.94], [-7.49, 3.4, 11.66], [-6.06, 7.77, 11.8], [-0.67, 1.0, 11.82], [-5.44, 0.08, 11.84], [-5.89, 6.2, 12.22], [-5.29, 2.57, 12.27], [-2.82, 3.19, 12.54], [-7.14, 5.59, 13.08], [-4.66, 6.22, 13.33], [-4.1, 2.63, 13.38], [-4.57, 8.69, 13.73], [-9.31, 7.8, 13.74], [-3.9, 1.05, 13.79], [-2.47, 5.37, 13.95], [-4.34, 3.58, 14.65], [-7.84, 3.58, 14.69], [-5.97, 5.37, 15.39], [-0.39, 1.05, 15.55], [-5.81, 7.8, 15.6], [-8.07, 8.69, 15.61], [-7.6, 2.63, 15.96], [-8.17, 6.22, 16.02], [-3.64, 5.59, 16.26], [-6.34, 3.2, 16.83], [-1.8, 2.58, 17.08], [-2.37, 6.17, 17.13], [-1.9, 0.1, 17.48], [-4.17, 0.99, 17.49], [-9.58, 7.74, 17.54], [-4.0, 3.42, 17.7], [-2.13, 5.21, 18.4], [-5.64, 5.21, 18.44], [-7.51, 3.42, 19.14], [-6.07, 7.74, 19.3], [-0.66, 0.99, 19.35], [-5.41, 0.1, 19.36], [-5.88, 6.17, 19.71], [-5.31, 2.58, 19.77], [-2.83, 3.2, 20.02], [-7.15, 5.58, 20.56], [-4.68, 6.23, 20.83], [-4.09, 2.61, 20.88], [-4.54, 8.74, 21.3], [-9.31, 7.79, 21.26], [-3.9, 1.04, 21.29], [-2.5, 5.37, 21.39], [-4.33, 3.58, 22.12], [-7.89, 3.58, 22.3], [-6.01, 5.36, 22.83], [-14.3, 1.08, 23.09], [-5.74, 7.86, 23.21], [-8.05, 8.69, 23.22], [-7.49, 2.64, 23.56], [-8.21, 6.21, 23.5], [-3.78, 5.63, 23.71], [-6.2, 3.36, 24.28], [-1.86, 2.42, 24.47], [-2.46, 6.17, 24.5], [-1.85, 0.12, 25.09], [-4.1, 0.96, 25.09], [-9.64, 7.73, 24.99], [-3.93, 3.31, 25.15], [-2.13, 4.98, 25.49], [-14.3, 3.74, 7.3], [-13.11, 5.48, 8.35], [-7.19, 1.08, 8.09], [-13.0, 7.81, 8.1], [-15.13, 8.63, 8.14], [-14.4, 2.65, 8.45], [-15.27, 6.3, 8.53], [-10.76, 5.42, 8.88], [-13.22, 3.13, 9.51], [-8.73, 2.62, 9.45], [-9.47, 6.11, 9.6], [-8.86, 0.14, 9.78], [-11.23, 0.94, 9.9], [-2.66, 7.7, 10.01], [-10.93, 3.39, 10.29], [-9.12, 5.21, 10.9], [-12.69, 5.25, 10.94], [-14.5, 3.4, 11.66], [-13.08, 7.77, 11.8], [-7.68, 1.0, 11.82], [-12.45, 0.08, 11.84], [-12.9, 6.2, 12.22], [-12.31, 2.57, 12.27], [-9.83, 3.19, 12.54], [-14.15, 5.59, 13.08], [-11.68, 6.22, 13.33], [-11.11, 2.63, 13.38], [-11.58, 8.69, 13.73], [-16.33, 7.8, 13.74], [-10.91, 1.05, 13.79], [-9.48, 5.37, 13.95], [-11.35, 3.58, 14.65], [-14.85, 3.58, 14.69], [-12.98, 5.37, 15.39], [-7.41, 1.05, 15.55], [-12.82, 7.8, 15.6], [-15.08, 8.69, 15.61], [-14.61, 2.63, 15.96], [-15.18, 6.22, 16.02], [-10.65, 5.59, 16.26], [-13.35, 3.2, 16.83], [-8.82, 2.58, 17.08], [-9.38, 6.17, 17.13], [-8.91, 0.1, 17.48], [-11.18, 0.99, 17.49], [-16.59, 7.74, 17.54], [-11.01, 3.42, 17.7], [-9.14, 5.21, 18.4], [-12.65, 5.21, 18.44], [-14.52, 3.42, 19.14], [-13.09, 7.74, 19.3], [-7.67, 0.99, 19.35], [-12.42, 0.1, 19.36], [-12.89, 6.17, 19.71], [-12.32, 2.58, 19.77], [-9.84, 3.2, 20.02], [-14.17, 5.59, 20.55], [-11.69, 6.22, 20.83], [-11.1, 2.6, 20.87], [-11.53, 8.72, 21.32], [-16.34, 7.81, 21.22], [-10.9, 1.04, 21.3], [-9.48, 5.4, 21.42], [-11.32, 3.57, 22.14], [-14.9, 3.57, 22.18], [-13.07, 5.38, 22.81], [-7.23, 1.09, 23.06], [-12.73, 7.82, 23.22], [-15.1, 8.68, 23.2], [-14.59, 2.66, 23.49], [-15.28, 6.26, 23.37], [-10.73, 5.64, 23.68], [-13.29, 3.35, 24.21], [-8.7, 2.39, 24.62], [-9.46, 6.17, 24.57], [-8.84, 0.07, 25.14], [-11.03, 0.94, 24.93], [-2.64, 7.7, 25.02], [-10.9, 3.24, 24.67], [-9.27, 5.06, 25.72], [-8.28, 6.14, 37.17], [-10.66, 7.83, 37.16], [-10.49, 5.55, 37.5], [-6.8, 4.23, 35.88], [-11.54, 6.68, 34.37], [-9.12, 4.96, 34.37], [-9.29, 7.27, 34.35], [-6.77, 4.27, 32.86], [-8.21, 6.25, 31.54], [-10.61, 7.92, 31.31], [-10.45, 5.58, 31.2], [-6.75, 4.17, 29.8], [-11.36, 6.82, 28.18], [-9.15, 5.34, 29.11], [-9.1, 7.49, 28.22], [-7.29, 4.71, 26.85], [-6.8, 1.74, 37.17], [-9.17, 3.43, 37.16], [-9.01, 1.15, 37.5], [-8.28, 8.63, 35.88], [-10.06, 2.28, 34.37], [-7.64, 0.56, 34.37], [-7.81, 2.88, 34.35], [-8.25, 8.67, 32.86], [-6.75, 1.83, 31.41], [-9.11, 3.53, 31.42], [-8.97, 1.18, 31.26], [-8.24, 8.77, 29.87], [-9.54, 2.49, 28.76], [-7.57, 0.6, 28.24], [-7.43, 2.86, 28.05], [-8.08, 8.64, 26.61], [-12.95, 6.14, 37.17], [-15.33, 7.83, 37.16], [-15.17, 5.55, 37.5], [-11.47, 4.23, 35.88], [-16.21, 6.68, 34.37], [-13.79, 4.96, 34.37], [-13.97, 7.27, 34.35], [-11.44, 4.27, 32.86], [-12.85, 6.24, 31.21], [-15.25, 7.97, 31.65], [-15.1, 5.66, 31.28], [-11.58, 4.03, 29.83], [-15.22, 6.86, 29.18], [-13.47, 5.03, 28.04], [-13.55, 7.46, 27.66], [-10.81, 4.35, 27.17], [-11.47, 1.74, 37.17], [-13.85, 3.43, 37.16], [-13.69, 1.15, 37.5], [-12.95, 8.63, 35.88], [-14.73, 2.28, 34.37], [-12.31, 0.56, 34.37], [-12.49, 2.88, 34.35], [-12.92, 8.67, 32.86], [-11.39, 1.84, 31.71], [-13.79, 3.56, 31.44], [-13.68, 1.25, 31.29], [-12.92, 8.68, 29.63], [-14.72, 2.25, 28.18], [-12.43, 1.14, 29.35], [-12.49, 2.94, 27.83], [-11.28, 0.95, 27.07], [-3.6, 6.14, 37.17], [-5.98, 7.83, 37.16], [-5.82, 5.55, 37.5], [-2.12, 4.23, 35.88], [-6.86, 6.68, 34.37], [-4.44, 4.96, 34.37], [-4.62, 7.27, 34.35], [-2.09, 4.27, 32.86], [-3.49, 6.22, 31.38], [-5.93, 7.92, 31.38], [-5.75, 5.62, 31.3], [-2.17, 4.12, 29.97], [-6.79, 6.79, 28.58], [-4.65, 4.99, 28.17], [-4.59, 7.32, 28.0], [-2.04, 4.91, 27.52], [-2.12, 1.74, 37.17], [-4.5, 3.43, 37.16], [-4.34, 1.15, 37.5], [-3.6, 8.63, 35.88], [-5.38, 2.28, 34.37], [-2.96, 0.56, 34.37], [-3.14, 2.88, 34.35], [-3.57, 8.67, 32.86], [-1.99, 1.79, 31.4], [-4.48, 3.55, 31.44], [-4.23, 1.27, 31.41], [-3.7, 8.48, 29.81], [-5.22, 2.25, 28.21], [-2.93, 0.58, 28.22], [-2.98, 2.92, 28.18], [-16.61, 8.31, 27.29]], "relaxed_positions_A": [[-7.29, 3.74, 7.3], [-6.09, 5.48, 8.35], [-14.21, 1.08, 8.09], [-5.99, 7.81, 8.1], [-8.11, 8.63, 8.14], [-7.39, 2.65, 8.45], [-8.26, 6.3, 8.53], [-3.75, 5.42, 8.88], [-6.21, 3.13, 9.51], [-1.72, 2.62, 9.45], [-2.46, 6.11, 9.6], [-1.85, 0.14, 9.78], [-4.22, 0.94, 9.9], [-9.67, 7.7, 10.01], [-3.92, 3.39, 10.29], [-2.1, 5.21, 10.9], [-5.68, 5.25, 10.94], [-7.49, 3.4, 11.66], [-6.06, 7.77, 11.8], [-0.67, 1.0, 11.82], [-5.44, 0.08, 11.84], [-5.89, 6.2, 12.22], [-5.29, 2.57, 12.27], [-2.82, 3.19, 12.54], [-7.14, 5.59, 13.08], [-4.66, 6.22, 13.33], [-4.1, 2.63, 13.38], [-4.57, 8.69, 13.73], [-9.31, 7.8, 13.74], [-3.9, 1.05, 13.79], [-2.47, 5.37, 13.95], [-4.34, 3.58, 14.65], [-7.84, 3.58, 14.69], [-5.97, 5.37, 15.39], [-0.39, 1.05, 15.55], [-5.81, 7.8, 15.6], [-8.07, 8.69, 15.61], [-7.6, 2.63, 15.96], [-8.17, 6.22, 16.02], [-3.64, 5.59, 16.26], [-6.34, 3.2, 16.83], [-1.8, 2.58, 17.08], [-2.37, 6.17, 17.13], [-1.9, 0.1, 17.48], [-4.17, 0.99, 17.49], [-9.58, 7.74, 17.54], [-4.0, 3.42, 17.7], [-2.13, 5.21, 18.4], [-5.64, 5.21, 18.44], [-7.51, 3.42, 19.14], [-6.07, 7.74, 19.3], [-0.66, 0.99, 19.35], [-5.41, 0.1, 19.36], [-5.88, 6.17, 19.71], [-5.31, 2.58, 19.77], [-2.83, 3.2, 20.02], [-7.14, 5.56, 20.56], [-4.69, 6.24, 20.84], [-4.09, 2.61, 20.88], [-4.54, 8.73, 21.29], [-9.31, 7.79, 21.25], [-3.9, 1.04, 21.3], [-2.51, 5.37, 21.39], [-4.31, 3.58, 22.14], [-7.95, 3.59, 22.34], [-6.03, 5.35, 22.82], [-14.29, 1.07, 23.08], [-5.76, 7.86, 23.23], [-8.06, 8.68, 23.2], [-7.5, 2.63, 23.57], [-8.21, 6.23, 23.51], [-3.79, 5.66, 23.68], [-6.2, 3.35, 24.26], [-1.84, 2.43, 24.47], [-2.49, 6.17, 24.52], [-1.87, 0.13, 25.07], [-4.1, 0.96, 25.09], [-9.66, 7.72, 25.03], [-3.94, 3.3, 25.1], [-2.24, 4.99, 25.55], [-14.3, 3.74, 7.3], [-13.11, 5.48, 8.35], [-7.19, 1.08, 8.09], [-13.0, 7.81, 8.1], [-15.13, 8.63, 8.14], [-14.4, 2.65, 8.45], [-15.27, 6.3, 8.53], [-10.76, 5.42, 8.88], [-13.22, 3.13, 9.51], [-8.73, 2.62, 9.45], [-9.47, 6.11, 9.6], [-8.86, 0.14, 9.78], [-11.23, 0.94, 9.9], [-2.66, 7.7, 10.01], [-10.93, 3.39, 10.29], [-9.12, 5.21, 10.9], [-12.69, 5.25, 10.94], [-14.5, 3.4, 11.66], [-13.08, 7.77, 11.8], [-7.68, 1.0, 11.82], [-12.45, 0.08, 11.84], [-12.9, 6.2, 12.22], [-12.31, 2.57, 12.27], [-9.83, 3.19, 12.54], [-14.15, 5.59, 13.08], [-11.68, 6.22, 13.33], [-11.11, 2.63, 13.38], [-11.58, 8.69, 13.73], [-16.33, 7.8, 13.74], [-10.91, 1.05, 13.79], [-9.48, 5.37, 13.95], [-11.35, 3.58, 14.65], [-14.85, 3.58, 14.69], [-12.98, 5.37, 15.39], [-7.41, 1.05, 15.55], [-12.82, 7.8, 15.6], [-15.08, 8.69, 15.61], [-14.61, 2.63, 15.96], [-15.18, 6.22, 16.02], [-10.65, 5.59, 16.26], [-13.35, 3.2, 16.83], [-8.82, 2.58, 17.08], [-9.38, 6.17, 17.13], [-8.91, 0.1, 17.48], [-11.18, 0.99, 17.49], [-16.59, 7.74, 17.54], [-11.01, 3.42, 17.7], [-9.14, 5.21, 18.4], [-12.65, 5.21, 18.44], [-14.52, 3.42, 19.14], [-13.09, 7.74, 19.3], [-7.67, 0.99, 19.35], [-12.42, 0.1, 19.36], [-12.89, 6.17, 19.71], [-12.32, 2.58, 19.77], [-9.84, 3.2, 20.02], [-14.16, 5.59, 20.56], [-11.7, 6.23, 20.84], [-11.1, 2.61, 20.87], [-11.54, 8.72, 21.31], [-16.34, 7.81, 21.23], [-10.91, 1.05, 21.33], [-9.49, 5.4, 21.41], [-11.31, 3.58, 22.13], [-14.88, 3.57, 22.18], [-13.07, 5.38, 22.81], [-7.23, 1.1, 23.04], [-12.75, 7.82, 23.24], [-15.1, 8.66, 23.21], [-14.58, 2.66, 23.49], [-15.28, 6.25, 23.42], [-10.74, 5.64, 23.69], [-13.28, 3.34, 24.2], [-8.67, 2.35, 24.67], [-9.47, 6.17, 24.58], [-8.86, 0.04, 25.16], [-11.04, 0.95, 24.96], [-2.66, 7.7, 25.05], [-10.86, 3.23, 24.62], [-9.28, 5.05, 25.73], [-8.31, 6.09, 37.22], [-10.68, 7.77, 37.22], [-10.52, 5.49, 37.56], [-6.82, 4.18, 35.94], [-11.56, 6.62, 34.43], [-9.14, 4.91, 34.42], [-9.32, 7.22, 34.4], [-6.79, 4.22, 32.92], [-8.16, 6.25, 31.51], [-10.59, 7.95, 31.31], [-10.49, 5.57, 31.28], [-6.71, 4.17, 29.76], [-11.4, 6.84, 28.21], [-9.19, 5.41, 29.14], [-9.15, 7.53, 28.21], [-7.41, 4.84, 26.95], [-6.82, 1.69, 37.22], [-9.2, 3.38, 37.22], [-9.04, 1.1, 37.56], [-8.3, 8.58, 35.94], [-10.08, 2.23, 34.43], [-7.66, 0.51, 34.42], [-7.84, 2.82, 34.4], [-8.28, 8.62, 32.92], [-6.73, 1.84, 31.4], [-9.06, 3.55, 31.35], [-8.97, 1.17, 31.35], [-8.23, 8.81, 29.86], [-9.51, 2.56, 28.7], [-7.56, 0.64, 28.3], [-7.39, 2.88, 27.99], [-8.06, 8.65, 26.63], [-12.98, 6.09, 37.22], [-15.36, 7.77, 37.22], [-15.19, 5.49, 37.56], [-11.5, 4.18, 35.94], [-16.24, 6.62, 34.43], [-13.82, 4.91, 34.42], [-13.99, 7.22, 34.4], [-11.47, 4.22, 32.92], [-12.86, 6.26, 31.16], [-15.27, 8.03, 31.64], [-15.11, 5.65, 31.38], [-11.6, 4.02, 29.84], [-15.2, 6.92, 29.2], [-13.51, 5.05, 28.08], [-13.56, 7.5, 27.69], [-10.86, 4.39, 27.16], [-11.5, 1.69, 37.22], [-13.88, 3.38, 37.22], [-13.71, 1.1, 37.56], [-12.98, 8.58, 35.94], [-14.76, 2.23, 34.43], [-12.34, 0.51, 34.42], [-12.51, 2.82, 34.4], [-12.95, 8.62, 32.92], [-11.26, 1.87, 31.64], [-13.77, 3.56, 31.49], [-13.73, 1.21, 31.34], [-12.88, 8.76, 29.64], [-14.71, 2.27, 28.21], [-12.46, 1.15, 29.37], [-12.5, 2.97, 27.89], [-11.36, 0.98, 27.1], [-3.63, 6.09, 37.22], [-6.01, 7.77, 37.22], [-5.84, 5.49, 37.56], [-2.15, 4.18, 35.94], [-6.89, 6.62, 34.43], [-4.47, 4.91, 34.42], [-4.65, 7.22, 34.4], [-2.12, 4.22, 32.92], [-3.47, 6.24, 31.37], [-5.92, 7.93, 31.42], [-5.78, 5.59, 31.35], [-2.1, 4.13, 29.99], [-6.8, 6.82, 28.68], [-4.76, 5.04, 28.02], [-4.63, 7.35, 28.01], [-2.12, 4.96, 27.58], [-2.15, 1.69, 37.22], [-4.53, 3.38, 37.22], [-4.36, 1.1, 37.56], [-3.63, 8.58, 35.94], [-5.41, 2.23, 34.43], [-2.99, 0.51, 34.42], [-3.16, 2.82, 34.4], [-3.6, 8.62, 32.92], [-2.0, 1.8, 31.46], [-4.46, 3.57, 31.47], [-4.26, 1.26, 31.47], [-3.73, 8.5, 29.79], [-5.19, 2.29, 28.13], [-2.92, 0.58, 28.19], [-2.97, 2.9, 28.26], [-16.65, 8.29, 27.26]], "largest_force_eV_per_A": 0.012}, "notes_on_the_results": {"warnings": ["The joined cell has rearranged, moving an atom of Pd in Pd₃S by 1.8 Å, and another search could end elsewhere.", "Alone, the slab of Pd₃S has rearranged, moving an atom of Pd by 1.7 Å. Its bare levels are that slab's, and the work is measured against it.", "The joined cell is the search's own, and wasn't started again from the lower bare film, so it may not be the lowest. A lower one would have a higher work, and could have another line-up and dipole.", "The comparison with measurements had each search's own bare slabs and joined cell, so it doesn't test a work that is found this way."]}, "run_times": ["structure search with the learned potential PET-MAD and D3 (256 atoms): 895 s on 16 vCPUs (AMD EPYC).", "r²SCAN+rVV10 potentials and edges of a bulk crystal in our DFT code (32 atoms): 19 s on 16 vCPUs (Intel Xeon).", "HSE06 band edges of a bulk crystal in our DFT code (32 atoms): 12 s on 60 vCPUs (AMD EPYC).", "r²SCAN+rVV10 relaxation of a slab in our DFT code, 5 runs (96 to 256 atoms): 169 to 3,124 s each on 16 vCPUs (Intel Xeon).", "r²SCAN+rVV10 single point of a slab in our DFT code, 2 runs (256 atoms): 470 to 1,144 s each on 60 vCPUs (AMD EPYC, Intel Xeon).", "r²SCAN+rVV10 single point of a slab in our DFT code, 3 runs (96 to 160 atoms): 161 to 405 s each on 16 vCPUs (Intel Xeon).", "r²SCAN+rVV10 relaxation of the film that starts from the table's slab in our DFT code (96 atoms): 284 s on 16 vCPUs (Intel Xeon).", "r²SCAN+rVV10 single point of the film that starts from the table's slab in our DFT code (96 atoms): 332 s on 16 vCPUs (Intel Xeon).", "HSE06 band edges of La₂SiO₅, at listed points and over the zone, in our DFT code (32 atoms): 32 s on 16 vCPUs (AMD EPYC)."]}